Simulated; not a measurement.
{"material": "R-3m Bi(0001) on P6₃/mmc WSe₂(0001)", "family": "metals on semiconductors and insulators", "design": {"substrate": "WSe2", "film": "Bi", "fit": 1}, "method": "One abrupt interface between two stoichiometric slabs in vacuum, at 0 K, with the film strained to the substrate. Indices are on the axes of each space group's standard setting. Each crystal was relaxed beforehand in r²SCAN+rVV10 in VASP. The learned potential PET-MAD ranked its faces and endings, and with D3 chose the arrangement, and but for magnetic metals and some other magnets set the film's thinning and inner displacements and each slab's far face, which DFT holds as they are. r²SCAN+rVV10 in our DFT code (PAW, 480 eV, dipole correction) relaxed up to 6 Å on each side of the interface, and the same atoms of each slab alone, for up to three pairs of endings. The values are those of the pair with the highest work of separation less the cost of its two cuts, which is the potential's less what the bare slabs gain in DFT. Band edges are those of the unstrained bulk crystals in HSE06, plus any spin–orbit shift from r²SCAN in VASP, lined up by the atoms' potentials in each slab's middle, and followed to the interface along any field there.", "check_against_measurements": {"summary": "The barriers were compared with published measurements on 249 pairs, whatever face was measured and with a pair's two barriers related by its measured gap, and were 0.45 eV off for electrons and 0.53 for holes (root mean square), with the largest misses on wide gaps. Their differences between two substrates under one metal beat predicting none, though for electrons only narrowly without the gaps of over 5 eV, but those between two metals on one substrate didn't: they were 0.44 eV off against 0.38, though 70% of those measured at 0.2 eV or more had the right sign. The works were compared with those of 62 pairs, mostly from liquid drops on ceramics or glass and then raised by 28% (the median by which the solid metals' calculated surface energies exceed their liquids' measured surface tensions), and were 0.76 J/m² too high on average, most of all on nitrides, SiC and diamond, and their differences were worse than predicting none (1.04 against 0.54 J/m²). The dipole is unchecked. Where two metals' barriers were calculated to differ by 0.65 eV or more, the measured difference was typically a third of that, so a ranking of metals is the calculation's, and may not hold in real contacts. The 25 electron barriers that were calculated at 0.6 eV or less, with 1.5 eV or more for holes, were 0.5 eV too low on average. About a fifth of the library was added after this comparison: most of its magnets, ordered alloys and semimetals, every crystal of over 24 atoms, and those with Pr, Nd or a noble gas. Eleven electron barriers with those metals, seven of them Cr's, were then 0.77 eV off, or 0.43 without Cr on BN, which was 2.2 eV too low. Three more were stopped unfinished.", "properties": {"electron barrier": {"bar": "missed, with an error in a change of substrate of 0.63 eV, against a bar of 0.40 and 1.31 for predicting no change", "least_change_taken_as_resolved": "0.65 eV"}, "hole barrier": {"bar": "missed, with an error in a change of substrate of 0.80 eV, against a bar of 0.40 and 1.71 for predicting no change", "least_change_taken_as_resolved": "0.8 eV"}}, "failed": {"a barrier's change between two metals on one substrate": "an error of 0.44 eV, against a bar of 0.40 and 0.38 for predicting no change", "work of separation": "an error in a change of 1.04 J/m², against a bar of 0.45 and 0.54 for predicting no change"}}, "known_limit": "Against measurements of liquid metals on crystals with a gap, this method's works of separation did worse than predicting no change. They are those of ideal, clean faces, and can be many times the measured ones, above all on diamond, SiC and nitrides.", "warnings": ["Nothing tests how far the two crystals would react in time, or whether this interface could be grown. Other faces, endings or oxygen contents can give very different values."], "caution": "Some of these results are doubtful; see the notes after them.", "substrate": {"formula": "WSe2", "space_group": "P6_3/mmc", "lattice_lengths_A": [3.299, 3.299, 13.083], "face": "(0001)", "cells_in_the_ending": 1, "outer_planes_before_relaxing": "Se, W at 1.7 Å", "on_the_relaxed_bare_face": "each element's outermost atom lies at a depth of 0.0 Å for Se and 1.7 Å for W", "hse06_gap_eV": 1.42, "r2scan_rvv10_gap_without_spin_orbit_coupling_eV": 1.12, "spin_orbit_coupling_included": true, "bare_ionisation_energy_eV": 5.12, "bare_electron_affinity_eV": 3.7}, "film": {"formula": "Bi", "space_group": "R-3m", "lattice_lengths_A": [4.524, 4.524, 12.052], "face": "(0001)", "cells_in_the_ending": 1, "outer_planes_before_relaxing": "Bi, Bi at 1.6 Å", "note": "The lattice lengths are the unstrained crystal's, and the bare levels the strained film's.", "bare_work_function_eV": 3.85}, "fit": "4 cells of Bi(0001) on 7 of WSe₂(0001), with [11-20] along [5-4-10], in 66.0 Å² and 108 atoms; the film is strained by −3.5% and −3.5% in the plane and +5.4% along its normal", "values": {"electron_barrier_eV": 0.28, "hole_barrier_eV": 1.14, "work_of_separation_J_per_m2": 0.29, "shortest_distance_across_A": 3.52, "interface_dipole_eV": -0.13}, "standard_errors": {}, "definitions": {"electron_barrier_eV": "The substrate's conduction edge less the Fermi level.", "hole_barrier_eV": "The Fermi level less the substrate's valence edge.", "work_of_separation_J_per_m2": "The energy to part the interface into two relaxed slabs, with the film still strained.", "shortest_distance_across_A": "The shortest distance between an atom of the substrate and one of the film.", "interface_dipole_eV": "How far joining raises the film's levels against the substrate's, from where a common vacuum level puts them."}, "search": ["the learned potential PET-MAD, with D3's dispersion, relaxed 32 placings, and has a work of separation of 0.38 J/m² for this one", "WSe₂ ends, before relaxing and in one cell of its face, in Se, W at 1.7 Å", "Bi ends, before relaxing and in one cell of its face, in Bi, Bi at 1.6 Å"], "other_endings": [], "bonding": "shortest distance across 3.52 Å (Bi–Se, the film's atom first); contacts within 1.17 times their covalent radii and 0.7 Å of both atoms' shortest: none", "structure": {"cell_A": [[-1.65, 8.572, 0.0], [-6.599, -5.715, 0.0], [0.0, 0.0, 50.4]], "symbols": "Se W Se Se W Se Se W Se Se W Se Se W Se Se W Se Se W Se Se W Se Se W Se Se W Se Se W Se Se W Se Se W Se Se W Se Se W Se Se W Se Se W Se Se W Se Se W Se Se W Se Se W Se Se W Se Se W Se Se W Se Se W Se Se W Se Se W Se Se W Se Bi Bi Bi Bi Bi Bi Bi Bi Bi Bi Bi Bi Bi Bi Bi Bi Bi Bi Bi Bi Bi Bi Bi Bi", "substrate_atoms": 84, "positions_from_the_learned_potential_A": [[-3.29, -1.91, 6.79], [-4.95, -0.96, 8.45], [-3.3, -1.91, 10.11], [-4.95, -0.95, 13.43], [-3.3, -1.9, 15.1], [-4.95, -0.95, 16.76], [-3.3, -1.9, 19.97], [-4.95, -0.95, 21.64], [-3.3, -1.9, 23.3], [-4.97, -0.95, 26.61], [-3.31, -1.91, 28.27], [-4.97, -0.96, 29.91], [-4.94, 0.95, 6.79], [-6.59, 1.9, 8.45], [-4.95, 0.95, 10.11], [-6.6, 1.9, 13.43], [-4.95, 0.95, 15.1], [-6.6, 1.9, 16.76], [-4.95, 0.95, 19.97], [-6.6, 1.9, 21.64], [-4.95, 0.95, 23.3], [-6.62, 1.9, 26.62], [-4.97, 0.95, 28.27], [-6.62, 1.9, 29.94], [-1.64, 0.95, 6.79], [-3.3, 1.9, 8.45], [-1.65, 0.95, 10.11], [-3.3, 1.9, 13.43], [-1.65, 0.95, 15.1], [-3.3, 1.9, 16.76], [-1.65, 0.95, 19.97], [-3.3, 1.9, 21.64], [-1.65, 0.95, 23.3], [-3.31, 1.9, 26.62], [-1.67, 0.95, 28.28], [-3.32, 1.9, 29.94], [-3.29, 3.8, 6.79], [-4.95, 4.76, 8.45], [-3.3, 3.8, 10.11], [-4.95, 4.76, 13.43], [-3.3, 3.81, 15.1], [-4.95, 4.76, 16.76], [-3.3, 3.81, 19.97], [-4.95, 4.76, 21.64], [-3.3, 3.81, 23.3], [-4.96, 4.76, 26.62], [-3.32, 3.81, 28.28], [-4.96, 4.77, 29.94], [-6.59, 3.8, 6.79], [-6.59, -3.82, 8.45], [-6.59, 3.8, 10.11], [-6.6, -3.81, 13.43], [-6.6, 3.81, 15.1], [-6.6, -3.81, 16.76], [-6.6, 3.81, 19.97], [-6.6, -3.81, 21.64], [-6.6, 3.81, 23.3], [-6.61, -3.82, 26.62], [-6.61, 3.81, 28.28], [-6.61, -3.82, 29.94], [-6.59, -1.91, 6.79], [-1.65, 4.76, 8.45], [-6.59, -1.91, 10.11], [-1.65, 4.76, 13.43], [-6.6, -1.9, 15.1], [-1.65, 4.76, 16.76], [-6.6, -1.9, 19.97], [-1.65, 4.76, 21.64], [-6.6, -1.9, 23.3], [-1.67, 4.76, 26.62], [-6.62, -1.91, 28.27], [-1.66, 4.75, 29.94], [-1.64, 6.66, 6.79], [-1.65, -0.96, 8.45], [-1.65, 6.66, 10.11], [-1.65, -0.95, 13.43], [-1.65, 6.67, 15.1], [-1.65, -0.95, 16.76], [-1.65, 6.67, 19.97], [-1.65, -0.95, 21.64], [-1.65, 6.67, 23.3], [-1.66, -0.95, 26.62], [-1.67, 6.66, 28.28], [-1.67, -0.95, 29.94], [-2.46, -0.27, 43.61], [-6.58, -5.51, 41.93], [-2.46, 6.38, 39.28], [-2.45, -0.29, 37.61], [-7.4, -1.24, 34.99], [-2.45, 6.37, 33.29], [-3.28, 4.01, 43.61], [-7.41, -1.23, 41.93], [-1.63, 2.09, 39.28], [-3.28, 4.0, 37.61], [-6.59, -5.52, 34.96], [-1.64, 2.11, 33.3], [-5.76, -3.13, 43.61], [-3.29, -2.65, 41.93], [-5.75, 3.52, 39.28], [-5.75, -3.14, 37.61], [-4.09, 1.65, 35.01], [-5.75, 3.52, 33.3], [-6.58, 1.15, 43.61], [-4.11, 1.63, 41.93], [-4.93, -0.76, 39.28], [-6.58, 1.14, 37.61], [-3.27, -2.67, 34.98], [-4.92, -0.74, 33.35]], "relaxed_positions_A": [[-3.29, -1.91, 6.79], [-4.95, -0.96, 8.45], [-3.3, -1.91, 10.11], [-4.95, -0.95, 13.43], [-3.3, -1.9, 15.1], [-4.95, -0.95, 16.76], [-3.3, -1.9, 19.97], [-4.95, -0.95, 21.64], [-3.3, -1.9, 23.3], [-4.96, -0.95, 26.57], [-3.31, -1.91, 28.23], [-4.96, -0.96, 29.88], [-4.94, 0.95, 6.79], [-6.59, 1.9, 8.45], [-4.95, 0.95, 10.11], [-6.6, 1.9, 13.43], [-4.95, 0.95, 15.1], [-6.6, 1.9, 16.76], [-4.95, 0.95, 19.97], [-6.6, 1.9, 21.64], [-4.95, 0.95, 23.3], [-6.62, 1.9, 26.58], [-4.97, 0.95, 28.24], [-6.61, 1.9, 29.92], [-1.64, 0.95, 6.79], [-3.3, 1.9, 8.45], [-1.65, 0.95, 10.11], [-3.3, 1.9, 13.43], [-1.65, 0.95, 15.1], [-3.3, 1.9, 16.76], [-1.65, 0.95, 19.97], [-3.3, 1.9, 21.64], [-1.65, 0.95, 23.3], [-3.31, 1.91, 26.58], [-1.66, 0.95, 28.25], [-3.32, 1.9, 29.91], [-3.29, 3.8, 6.79], [-4.95, 4.76, 8.45], [-3.3, 3.8, 10.11], [-4.95, 4.76, 13.43], [-3.3, 3.81, 15.1], [-4.95, 4.76, 16.76], [-3.3, 3.81, 19.97], [-4.95, 4.76, 21.64], [-3.3, 3.81, 23.3], [-4.96, 4.76, 26.58], [-3.31, 3.81, 28.25], [-4.96, 4.77, 29.91], [-6.59, 3.8, 6.79], [-6.59, -3.82, 8.45], [-6.59, 3.8, 10.11], [-6.6, -3.81, 13.43], [-6.6, 3.81, 15.1], [-6.6, -3.81, 16.76], [-6.6, 3.81, 19.97], [-6.6, -3.81, 21.64], [-6.6, 3.81, 23.3], [-6.61, -3.82, 26.58], [-6.61, 3.8, 28.25], [-6.6, -3.81, 29.91], [-6.59, -1.91, 6.79], [-1.65, 4.76, 8.45], [-6.59, -1.91, 10.11], [-1.65, 4.76, 13.43], [-6.6, -1.9, 15.1], [-1.65, 4.76, 16.76], [-6.6, -1.9, 19.97], [-1.65, 4.76, 21.64], [-6.6, -1.9, 23.3], [-1.67, 4.76, 26.58], [-6.61, -1.91, 28.23], [-1.66, 4.75, 29.92], [-1.64, 6.66, 6.79], [-1.65, -0.96, 8.45], [-1.65, 6.66, 10.11], [-1.65, -0.95, 13.43], [-1.65, 6.67, 15.1], [-1.65, -0.95, 16.76], [-1.65, 6.67, 19.97], [-1.65, -0.95, 21.64], [-1.65, 6.67, 23.3], [-1.66, -0.95, 26.58], [-1.67, 6.66, 28.25], [-1.67, -0.95, 29.91], [-2.44, -0.22, 43.66], [-6.57, -5.46, 41.98], [-2.44, 6.43, 39.33], [-2.44, -0.24, 37.65], [-7.42, -1.28, 35.03], [-2.45, 6.33, 33.32], [-3.27, 4.07, 43.66], [-7.39, -1.17, 41.98], [-1.61, 2.15, 39.33], [-3.26, 4.05, 37.65], [-6.6, -5.56, 34.99], [-1.65, 2.07, 33.32], [-5.74, -3.08, 43.66], [-3.27, -2.6, 41.98], [-5.74, 3.58, 39.33], [-5.74, -3.1, 37.65], [-4.1, 1.63, 35.05], [-5.77, 3.49, 33.32], [-6.56, 1.21, 43.66], [-4.09, 1.69, 41.98], [-4.91, -0.71, 39.33], [-6.57, 1.19, 37.65], [-3.27, -2.71, 35.01], [-4.93, -0.76, 33.39]], "largest_force_eV_per_A": 0.032}, "notes_on_the_results": {"warnings": ["Bi has few states at its Fermi level, which its faces, strain or doping can therefore move, and it's calculated without spin–orbit coupling."]}, "run_times": ["structure search with the learned potential PET-MAD and D3 (108 atoms): 114 s on 16 vCPUs (AMD EPYC).", "r²SCAN+rVV10 potentials and edges of a bulk crystal in our DFT code (6 atoms): 6 s on 16 vCPUs (AMD EPYC).", "HSE06 band edges of a bulk crystal in our DFT code (6 atoms): 15 s on 16 vCPUs (AMD EPYC).", "r²SCAN+rVV10 relaxation of a slab in our DFT code, 3 runs (24 to 108 atoms): 19 to 148 s each on 16 vCPUs (Intel Xeon).", "r²SCAN+rVV10 single point of a slab in our DFT code (108 atoms): 158 s on 60 vCPUs (AMD EPYC).", "r²SCAN+rVV10 single point of a slab in our DFT code, 2 runs (24 to 84 atoms): 56 to 706 s each on 16 vCPUs (Intel Xeon)."]}